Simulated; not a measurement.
{"reaction": "B(CH3)3 + H → B(CH2)(CH3)2 + H2", "what": "Abstraction in the gas: H takes H from C.", "about": "One reaction of two uncharged molecules in the gas. The first is a precursor for atomic layer or chemical vapour deposition, a fragment of one or the product of its earlier exchanges, and the other a co-reactant, etchant, by-product or radical that it may meet. Such reactions run where doses overlap, and are only analogues of those on a surface. The reaction was listed by rule, so the same pair may react faster in another way, and its molecules may never have been made. Each is taken as a monomer, though some, such as BH3 and many of Al's, dimerise. Formulas show which atoms are joined, and no multiple bonds.", "method": {"program": "PySCF 2.15.1, in Gaussian basis sets with density fitting. Elements beyond Kr have scalar-relativistic core potentials, and lighter ones no relativity.", "search": "The learned potential OrbMol-v2 searched each molecule's shapes, conformers and spins. It sought the path from random guesses with the bonds half made, and by drawing the free molecules together, and followed each saddle down on both sides. Isomers of one complex are taken to interconvert freely.", "structures": "The lowest few forms of each molecule and the lowest path's saddles were relaxed in ωB97X-D3(BJ), in def2-TZVP with def2-SVP on C and H. So were that path's intermediates, and the reactants' complex and the deepest one where the potential binds them by over 34 kJ/mol, in one whole spin. That functional also gave the harmonic vibrations (by finite differences), the dipoles, the Mayer bond orders and the Hirshfeld charges, whose free atoms are spherical, spin-restricted Hartree–Fock ones.", "energies": "Single points on those structures in def2-TZVPD, with no counterpoise correction. ωB97M-V is the main method, and each molecule has the spin that is lowest in it. Open shells are unrestricted, and so is a singlet saddle, pair's complex or molecule with a partly filled d shell, where ωB97X-D3(BJ) finds that lower. Those states were tested for stability only in that functional, from which the others start. The d⁰ molecules of Cr, Ru and Os were tested too, unless a doubt says otherwise, but are taken as open shells only where all four functionals prefer that by 8 kJ/mol or more, since exact exchange favours it. Other singlet molecules are restricted and untested. r²SCAN has no exact exchange, and usually puts barriers too low. Spin–orbit coupling is left out, but for the levels of free O, OH and halogen atoms, which are from separate first-order PBE0 runs in our DFT code.", "CCSD(T)": "On restricted Hartree–Fock orbitals with a frozen core, in def2-TZVPP, plus MP2's change on going to def2-QZVPP. It isn't extrapolated to a complete basis. Transition metals' outer s and p shells, and the d shells of Ga to Br and In to I, are correlated in these valence bases with no counterpoise correction, which overbinds their saddles and complexes (by up to 26 kJ/mol, or 39%, in a few tests in MP2).", "thermal_terms": "Ideal gases at 1 bar, of rigid rotors with unscaled harmonic vibrations, each in one conformer. The entropy of modes under about 100 cm⁻¹ is damped by Grimme's formula. All the methods share these terms.", "rates": "Transition-state theory from the free reactants over each saddle, with Eckart's tunnelling. That is in series with their meeting, as hard spheres 5 Å across, and with the products' parting, by detailed balance with such a meeting (or for a single product, with its falling apart at kT/h). They're forward rates, in the limit of high pressure, with any complex in a steady state. An error of 10 kJ/mol changes one eightfold at 300 °C. The shared entropies' error can be tenfold too, and isn't in the spread."}, "known_errors": ["Against measurements on small molecules, ωB97M-V missed three of our five marks. Its reaction enthalpies are off by 7 kJ/mol on average (8%) in 27 cases with no transition metal, which passed, and by 20 (24%) in 14 with one, which missed. Its 16 rates of abstraction are off threefold on average, which passed. Its 12 other rates are off twentyfold, and their changes between like cases by 106%, which missed. The worst are its only two of transition metals: Ti(NMe2)4 with NH3 is ten million times too slow, for no known reason, and Fe(CO)4 with H2, which changes spin, 20,000 times too fast. Its 20 activation energies are off by 7 kJ/mol (42%), which missed. In that order CCSD(T), which lacks that Ti case, is off by 6%, 16%, elevenfold, eightfold and 21%. Four more cases have no calculated rate. Nearly all the rates are of silanes and germanes, and none is of Mo, W, Ru, Rh or Ir, nor of an exchange between centres, a silylation, an addition to an oxo or a transfer of O.", "In 47 random cases with a rate, most of them small, a separate search from other random starts gave one over ten times higher in 1 (2%), by 300,000 times, and over ten times lower in 2.", "DFT refines only the potential's lowest saddle for a stage, unless that fails. "], "molecules": {"B(CH3)3": {"spin": "singlet", "reacting_bonds": ["C–H 1.11 Å, order 0.91"], "charges_e": ["C -0.22"], "dipole_D": 0.02, "symmetry_number": 6}, "H": {"spin": "doublet", "dipole_D": 0.0, "symmetry_number": 1}, "B(CH2)(CH3)2": {"spin": "doublet", "dipole_D": 0.38, "symmetry_number": 2}, "H2": {"spin": "singlet", "reacting_bonds": ["H–H 0.76 Å, order 1.00"], "dipole_D": 0.0, "symmetry_number": 2}}, "reaction_enthalpy_at_298_K_kJ_mol": {"ωB97M-V": -30.4, "PW6B95-D3(BJ)": -32.4, "PBE0-D3(BJ)": -25.6, "r²SCAN-D4": -42.7, "CCSD(T)": -34.5, "range": "17.1 kJ/mol, 52% of their mean size", "signs": "agree"}, "of_which_zero_point_kJ_mol": -5.8, "reaction_entropy_at_298_K_J_mol_K": 24.0, "ωB97M-V_reaction_free_energy_at_1_bar_kJ_mol": {"100 °C": -39.8, "200 °C": -43.0, "300 °C": -46.4, "400 °C": -49.8}, "paths": [{"whole_spin": "doublet", "tries": 276, "path": "The lowest found. A lower one may exist.", "stages": [{"saddle_between": "the reactants' complex and the products' complex, by descents in DFT", "imaginary_mode_cm-1": "1415i", "enthalpy_over_the_free_reactants_at_298_K_kJ_mol": {"ωB97M-V": 24.1, "PW6B95-D3(BJ)": 14.9, "PBE0-D3(BJ)": 11.3, "r²SCAN-D4": -4.3, "CCSD(T)": 25.0, "range": "29.3 kJ/mol, 184% of their mean size", "signs": "differ"}, "of_which_zero_point_kJ_mol": -5.0, "entropy_at_298_K_J_mol_K": -84.6, "parting": ["C–H 1.31 Å, order 0.52"], "forming": ["H–H 0.99 Å, order 0.41"], "charge_on_the_first_reactants_atoms_e": 0.01, "spin_on_them": 0.53, "structure_Å": "C 0.00 0.00 0.00; H 0.98 0.16 -0.48; H -0.19 0.81 0.72; H -0.77 0.12 -0.79; B -0.21 -1.44 0.61; C -1.27 -1.68 1.74; H -2.10 -0.95 1.74; H -1.69 -2.70 1.77; H -0.74 -1.54 2.71; C 0.58 -2.65 0.03; H -0.21 -2.97 -0.96; H 0.60 -3.60 0.59; H 1.53 -2.47 -0.51; H -0.72 -3.30 -1.74"}]}], "rates": {"°C": [100, 200, 300, 400], "log10_rate_constant_cm3_per_molecule_and_s": {"ωB97M-V": [-13.6, -12.9, -12.4, -12.0], "PW6B95-D3(BJ)": [-12.4, -11.9, -11.6, -11.3], "PBE0-D3(BJ)": [-11.9, -11.5, -11.2, -11.0], "r²SCAN-D4": [-10.3, -10.2, -10.1, -10.0], "CCSD(T)": [-13.7, -13.0, -12.5, -12.1], "range": [3.4, 2.8, 2.4, 2.1]}, "ωB97M-V_log10_chance_per_collision": [-4.9, -4.3, -3.8, -3.5], "ωB97M-V_limited_at_300_°C_by": "a saddle", "ωB97M-V_tunnelling_factor_at_the_highest_saddle": [3.9, 2.3, 1.8, 1.5]}, "run_times": ["search over shapes, conformers and spins, with the learned potential OrbMol-v2, 3 runs (2 to 13 atoms): 12 to 24 s each on 4 vCPUs (AMD EPYC, Intel Xeon).", "ωB97X-D3(BJ) relaxations and vibrations, and single points in four functionals, in PySCF, 4 runs (1 to 13 atoms): 3 to 278 s each on 4 vCPUs (AMD EPYC, Intel Xeon).", "search for a reaction's path, with the learned potential OrbMol-v2, 2 runs (14 atoms): 238 to 402 s each on 16 vCPUs (AMD EPYC, Intel Xeon).", "ωB97X-D3(BJ) saddle search and vibrations, and single points in four functionals, in PySCF (14 atoms): 917 s on 4 vCPUs (AMD EPYC).", "CCSD(T) in a triple-zeta basis, and MP2 in that and a quadruple-zeta one, in PySCF (14 atoms): 1,696 s on 16 vCPUs (Intel Xeon).", "CCSD(T) in a triple-zeta basis, and MP2 in that and a quadruple-zeta one, in PySCF, 2 runs (12 to 13 atoms): 343 to 561 s each on 8 vCPUs (AMD EPYC).", "CCSD(T) in a triple-zeta basis, and MP2 in that and a quadruple-zeta one, in PySCF, 2 runs (1 to 2 atoms): 2 to 4 s each on 4 vCPUs (AMD EPYC)."]}